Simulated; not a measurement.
{"formula": "TaRh5Al4", "space_group": "P4/mmm", "property": "Bader charges", "method": {"name": "r²SCAN, with Bader's analysis of the density", "program": "our DFT code", "known_error": "In our tests on over 100 crystals, our DFT code's and VASP's mean charges of an element differed by 0.01 e in the median, and by about 0.3 e at most, in perchlorates, where our DFT code's match a calculation with all the electrons."}, "notes": ["Sites are numbered by element in the order of the structure's list, and are given only where an element's atoms differ by 0.05 e or more.", "A Bader charge is not an oxidation state: in a salt it's usually smaller, and in an alloy it also counts how the atoms share the space.", "Our own script averages the atoms' charges, and gives any maximum of the density on a bond between two like atoms of a non-metal or metalloid to those atoms.", "Electrons between the atoms, as in an electride, count as an atom's unless the density has a maximum there.", "The values leave out spin–orbit coupling."], "values": {"mean_charges_e": {"Ta": 1.16, "Rh": -1.91, "Al": 2.1}, "charges_of_unlike_sites_e": {"Rh1": -2.08, "Rh2": -1.66, "Rh3": -2.08, "Al1": 2.07, "Al2": 2.13}, "mean_basin_volumes_Å3": {"Ta": 14.1, "Rh": 20.6, "Al": 4.9}}, "structure": {"cell": {"a": 2.927, "c": 15.944}, "sites": [["Ta", "1a", 0, 0, 0], ["Rh", "1d", 0.5, 0.5, 0.5], ["Rh", "2h", 0.5, 0.5, 0.1196], ["Rh", "2h", 0.5, 0.5, 0.3113], ["Al", "2g", 0, 0, 0.2128], ["Al", "2g", 0, 0, 0.4046]], "relaxed_in": "r²SCAN", "starting_structure": "a guess, made by putting other elements into a known structure and scaling its cell"}, "ground_state": {"method": "r²SCAN", "program": "our DFT code", "energy_above_hull_meV_per_atom": 0, "magnetic_order": "none"}, "run_times": {"this_property": ["Our DFT code, r²SCAN single point with Bader charges (10 atoms, 676 k-points): 18 s on 4 vCPUs (AMD EPYC)."]}}